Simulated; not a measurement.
{"series": "Adsorption of the methylchlorosilanes on Si(100)-(2×1), with one NH₂ and one H on each dimer, and every NH₂ on the same side of the row", "what_changes": "the number of Cl", "about": "These values are gathered from the members' own records, and the series may have further members that aren't given here. A pair of members is compared in the methods that have both. The methods disagree on it if two put it in opposite orders, each by more than any stated margin, and it's otherwise too close to tell if one is within that margin. Signs are counted likewise. A percentage is null where the mean size is within the margin. Agreement between methods doesn't show that they're right.", "quantities": [{"quantity": "adsorption energy, in eV", "methods_and_checks": ["Plane-wave PAW DFT, with one adsorbate in a periodic slab's cell. A learned potential proposed the poses, r²SCAN+rVV10 relaxed the best, and the other functionals took its lowest structure, which they relaxed again on metals and left as it was elsewhere, so another form may be lower in them. Each value is for the lowest structure found in which the adsorbate stays whole, counted from the clean slab and the free adsorbate, and is negative for binding. A member that reacted in every start, or in effect in its lowest structure, is missing. Reactions weren't searched for and no barrier was calculated, so a member with no remark on a lower product may be only metastable too. Members can also differ in their cell, as each one's coverage shows, and unlike surfaces in their slab's thickness and in how fully they're ended."], "members": [{"member": "SiMe4", "note": "0.8 per nm²; no bond to the surface; its class is unchecked against measurements", "r²SCAN+rVV10": -0.37, "rev-vdW-DF2": -0.35, "RPBE-D3": -0.4, "HSE06-D3": -0.44, "ωB97M-V": -0.42}, {"member": "SiMe3Cl", "note": "0.8 per nm²; hydrogen-bonded; its class is unchecked against measurements", "r²SCAN+rVV10": -0.42, "rev-vdW-DF2": -0.42, "RPBE-D3": -0.44, "HSE06-D3": -0.51, "ωB97M-V": -0.48}, {"member": "SiCl4", "note": "0.8 per nm²; Si bonded to the surface's N at 1.99 Å; its class is unchecked against measurements", "r²SCAN+rVV10": -0.41, "rev-vdW-DF2": -0.38, "RPBE-D3": -0.29, "HSE06-D3": -0.56, "ωB97M-V": -0.54}], "agreement": {"margin": 0.05, "all methods": {"on_each_member's_sign": {"agree": 3, "disagree": 0}, "on_each_pair's_order": {"agree": 0, "disagree": 2, "too_close_to_tell": 1}}, "rev-vdW-DF2 against r²SCAN+rVV10": {"on_each_member's_sign": {"agree": 3, "disagree": 0}, "on_each_pair's_order": {"agree": 0, "disagree": 0, "too_close_to_tell": 3}, "mean_difference": 0.0167, "mean_absolute_difference_as_percent_of_the_mean_size": 4.2, "mean_absolute_difference_in_changes_between_members_as_percent_of_their_mean_size": null}, "RPBE-D3 against r²SCAN+rVV10": {"on_each_member's_sign": {"agree": 3, "disagree": 0}, "on_each_pair's_order": {"agree": 0, "disagree": 0, "too_close_to_tell": 3}, "mean_difference": 0.0233, "mean_absolute_difference_as_percent_of_the_mean_size": 14.2, "mean_absolute_difference_in_changes_between_members_as_percent_of_their_mean_size": null}, "HSE06-D3 against r²SCAN+rVV10": {"on_each_member's_sign": {"agree": 3, "disagree": 0}, "on_each_pair's_order": {"agree": 0, "disagree": 0, "too_close_to_tell": 3}, "mean_difference": -0.103, "mean_absolute_difference_as_percent_of_the_mean_size": 25.8, "mean_absolute_difference_in_changes_between_members_as_percent_of_their_mean_size": null}, "ωB97M-V against r²SCAN+rVV10": {"on_each_member's_sign": {"agree": 3, "disagree": 0}, "on_each_pair's_order": {"agree": 0, "disagree": 0, "too_close_to_tell": 3}, "mean_difference": -0.08, "mean_absolute_difference_as_percent_of_the_mean_size": 20.0, "mean_absolute_difference_in_changes_between_members_as_percent_of_their_mean_size": null}}}]}